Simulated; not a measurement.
{"material": "Cmc2₁ SrBi₂Ta₂O₉(100) on P4/nmm BiOCl(001)", "family": "junctions of semiconductors and insulators", "design": {"substrate": "BiOCl", "film": "SrBi2Ta2O9", "fit": 1}, "method": "One abrupt interface between two stoichiometric slabs in vacuum, at 0 K, with the film strained to the substrate. Indices are on the axes of each space group's standard setting. Each crystal was relaxed beforehand in r²SCAN+rVV10 in VASP. The learned potential PET-MAD ranked its faces and endings, and with D3 chose the arrangement, and but for magnetic metals and some other magnets set the film's thinning and inner displacements and each slab's far face, which DFT holds as they are. r²SCAN+rVV10 in our DFT code (PAW, 480 eV, dipole correction) relaxed up to 6 Å on each side of the interface, and the same atoms of each slab alone, for up to three pairs of endings. The values are those of the pair with the highest work of separation less the cost of its two cuts, which is the potential's less what the bare slabs gain in DFT. Band edges are those of the unstrained bulk crystals in HSE06, plus any spin–orbit shift, lined up by the atoms' potentials in each slab's middle, and followed to the interface along any field there. The spin–orbit shifts of BiOCl and SrBi₂Ta₂O₉ are HSE06's own, on that build. They're how far the whole zone's edges move, against the mean potential, when the coupling is turned on.", "check_against_measurements": {"summary": "The valence offsets were compared with published measurements on 103 pairs, whatever face was measured, and the conduction offsets on 40, many of them derived from measured gaps. They were 0.91 and 0.93 eV off (root mean square). Half of the valence offsets were within 0.38 eV, but 19 missed by over 1 eV, and the worst by 3.9 eV. Sorted afterwards, those with a face that is said to be made neutral by a partly filled plane, or with a warning of a field, did no better than predicting no change, and those with a gap of over 6 eV were about 1.2 eV off. The work and the dipole are unchecked. About a fifth of the library was added after this comparison: most of its magnets, ordered alloys and semimetals, every crystal of over 24 atoms, and those with Pr, Nd or a noble gas.", "properties": {"valence offset": {"bar": "missed, with a mean error in a change of 0.92 eV, against a bar of 0.35 and 1.76 for predicting no change", "least_change_taken_as_resolved": "0.95 eV"}, "conduction offset": {"bar": "missed, with a mean error in a change of 0.70 eV, against a bar of 0.35 and 1.42 for predicting no change", "least_change_taken_as_resolved": "0.95 eV"}}}, "known_limit": "Our DFT code often warns that a k-mesh, which is shifted off Γ, lacks the crystal's symmetry. For 107 bulk crystals with that warning, the HSE06 gaps were within 0.1 eV of VASP's. Its effect on the slabs is untested.", "warnings": ["Only those faces of SrBi₂Ta₂O₉ that have small cells were tried, so it may have one of lower energy.", "Nothing tests how far the two crystals would react in time, or whether this interface could be grown. Other faces, endings or oxygen contents can give very different values."], "caution": "Some of these results are doubtful; see the notes after them.", "substrate": {"formula": "BiOCl", "space_group": "P4/nmm", "lattice_lengths_A": [3.893, 3.893, 7.352], "face": "(001)", "cells_in_the_ending": 1, "outer_planes_before_relaxing": "Cl, Bi at 1.3 Å, O₂ at 2.6 Å", "on_the_relaxed_bare_face": "each element's outermost atom lies at a depth of 0.0 Å for Cl, 1.4 Å for Bi and 2.6 Å for O", "hse06_gap_eV": 3.24, "r2scan_rvv10_gap_without_spin_orbit_coupling_eV": 3.0, "spin_orbit_coupling_included": true, "bare_ionisation_energy_eV": 8.22, "bare_electron_affinity_eV": 4.98}, "film": {"formula": "SrBi2Ta2O9", "space_group": "Cmc2_1", "lattice_lengths_A": [24.755, 5.533, 5.518], "face": "(100)", "cells_in_the_ending": 1, "outer_planes_before_relaxing": "O₂, Bi₂ at 1.3 Å, O₂ at 2.3 Å (the cut goes through a plane of O₄, and leaves it partly filled, with O₂)", "on_the_relaxed_bare_face": "each element's outermost atom lies at a depth of 0.0 Å for O, 1.1 Å for Bi, 4.2 Å for Ta and 6.3 Å for Sr", "note": "The lattice lengths are the unstrained crystal's, and the bare levels the strained film's.", "hse06_gap_eV": 3.74, "r2scan_rvv10_gap_without_spin_orbit_coupling_eV": 2.9, "spin_orbit_coupling_included": true, "bare_ionisation_energy_eV": 8.57, "bare_electron_affinity_eV": 4.83}, "fit": "1 cell of SrBi₂Ta₂O₉(100) on 2 of BiOCl(001), with [010] along [110], in 30.3 Å² and 92 atoms; the film is strained by −0.2% and −0.5% in the plane and +0.4% along its normal", "values": {"valence_offset_eV": 0.28, "conduction_offset_eV": 0.78, "work_of_separation_J_per_m2": 0.42, "shortest_distance_across_A": 2.9, "interface_dipole_eV": 0.63, "alignment": "staggered (type II), with the lower conduction edge in BiOCl and the higher valence edge in SrBi₂Ta₂O₉"}, "standard_errors": {}, "definitions": {"valence_offset_eV": "The film's valence edge less the substrate's.", "conduction_offset_eV": "The film's conduction edge less the substrate's.", "work_of_separation_J_per_m2": "The energy to part the interface into two relaxed slabs, with the film still strained.", "shortest_distance_across_A": "The shortest distance between an atom of the substrate and one of the film.", "interface_dipole_eV": "How far joining raises the film's levels against the substrate's, from where a common vacuum level puts them."}, "search": ["the learned potential PET-MAD, with D3's dispersion, relaxed 32 placings, and has a work of separation of 0.42 J/m² for this one", "BiOCl ends, before relaxing and in one cell of its face, in Cl, Bi at 1.3 Å, O₂ at 2.6 Å", "SrBi₂Ta₂O₉ ends, before relaxing and in one cell of its face, in O₂, Bi₂ at 1.3 Å, O₂ at 2.3 Å (the cut goes through a plane of O₄, and leaves it partly filled, with O₂)"], "other_endings": [], "bonding": "shortest distance across 2.90 Å (O–Cl, the film's atom first); contacts within 1.17 times their covalent radii and 0.7 Å of both atoms' shortest: none", "structure": {"cell_A": [[3.893, 3.893, 0.0], [-3.893, 3.893, 0.0], [0.0, 0.0, 60.48]], "symbols": "Cl Bi O O Bi Cl Cl Bi O O Bi Cl Cl Bi O O Bi Cl Cl Bi O O Bi Cl Cl Bi O O Bi Cl Cl Bi O O Bi Cl O O Bi Bi O O Ta Ta O O O O Sr Sr O O O O O O Ta Ta O O Bi Bi O O O O Bi Bi O O Ta Ta O O O O Sr Sr O O O O Ta Ta O O O O Bi Bi O O", "substrate_atoms": 36, "positions_from_the_learned_potential_A": [[-1.95, 3.9, 6.89], [-0.0, 1.95, 8.26], [-0.0, 0.0, 9.52], [1.94, 1.95, 9.52], [-1.95, 3.9, 10.77], [0.0, 1.95, 12.11], [-1.95, 3.89, 14.28], [0.0, 1.95, 15.61], [0.0, 0.0, 16.87], [1.95, 1.95, 16.87], [-1.95, 3.89, 18.13], [0.0, 1.95, 19.46], [-1.95, 3.89, 21.63], [-0.01, 1.95, 22.94], [3.89, 3.9, 24.2], [1.94, 1.95, 24.21], [-1.96, 3.9, 25.45], [0.15, 2.09, 26.76], [1.95, 3.9, 6.89], [-0.0, 5.84, 8.26], [-0.0, 3.9, 9.52], [-1.95, 1.95, 9.52], [1.94, 3.9, 10.77], [-0.0, 5.84, 12.11], [1.95, 3.89, 14.28], [-0.0, 5.84, 15.61], [0.0, 3.89, 16.87], [-1.95, 1.95, 16.87], [1.95, 3.89, 18.13], [-0.0, 5.84, 19.46], [1.95, 3.89, 21.63], [-0.01, 5.84, 22.94], [-0.0, 3.89, 24.21], [1.94, 5.84, 24.2], [1.94, 3.9, 25.45], [-0.15, 5.69, 26.76], [-0.89, 5.28, 53.59], [0.55, 2.83, 53.59], [2.27, 2.96, 52.5], [-1.02, 3.57, 52.49], [0.44, 4.53, 51.18], [1.31, 1.5, 51.18], [0.83, 4.96, 49.38], [0.87, 1.11, 49.38], [2.81, 4.87, 49.45], [-2.93, 3.02, 49.44], [-1.07, 5.03, 48.91], [0.8, 3.01, 48.92], [-1.13, 3.07, 47.3], [2.77, 3.08, 47.3], [0.72, 0.9, 47.3], [1.05, 5.1, 47.3], [0.74, 3.01, 45.57], [-1.07, 5.08, 45.58], [-2.84, 3.01, 45.2], [2.82, 4.77, 45.18], [0.86, 1.1, 45.19], [0.84, 4.98, 45.19], [1.16, 1.27, 43.34], [0.65, 4.7, 43.34], [-1.17, 3.39, 42.35], [2.5, 3.16, 42.33], [-3.11, 3.21, 41.11], [2.66, 5.08, 41.11], [0.71, 3.13, 41.06], [-1.17, 5.16, 41.05], [0.55, 1.22, 39.84], [0.78, 5.33, 39.82], [-1.3, 2.76, 38.83], [3.1, 3.22, 38.83], [-1.1, 3.03, 36.98], [2.81, 3.05, 36.98], [0.87, 2.82, 36.99], [-0.89, 4.96, 36.97], [-3.02, 3.14, 36.58], [2.68, 4.96, 36.6], [0.81, 5.01, 34.87], [0.82, 1.13, 34.87], [2.67, 2.85, 34.87], [-0.89, 3.15, 34.87], [2.76, 4.96, 33.27], [-3.02, 3.07, 33.28], [2.82, 3.07, 32.78], [-1.13, 3.01, 32.78], [-1.02, 4.97, 32.71], [0.86, 2.96, 32.7], [3.32, 3.48, 31.01], [-1.54, 2.52, 31.01], [0.8, 5.61, 29.63], [0.22, 1.14, 29.63], [2.34, 4.58, 28.67], [-2.64, 3.5, 28.67]], "relaxed_positions_A": [[-1.95, 3.9, 6.89], [-0.0, 1.95, 8.26], [-0.0, 0.0, 9.52], [1.94, 1.95, 9.52], [-1.95, 3.9, 10.77], [0.0, 1.95, 12.11], [-1.95, 3.89, 14.28], [0.0, 1.95, 15.61], [0.0, 0.0, 16.87], [1.95, 1.95, 16.87], [-1.95, 3.89, 18.13], [0.0, 1.95, 19.46], [-1.95, 3.89, 21.63], [-0.01, 1.95, 22.97], [3.89, 3.9, 24.21], [1.95, 1.95, 24.22], [-1.96, 3.9, 25.47], [0.14, 2.09, 26.78], [1.95, 3.9, 6.89], [-0.0, 5.84, 8.26], [-0.0, 3.9, 9.52], [-1.95, 1.95, 9.52], [1.94, 3.9, 10.77], [0.0, 5.84, 12.11], [1.95, 3.89, 14.28], [0.0, 5.84, 15.61], [0.0, 3.89, 16.87], [-1.95, 1.95, 16.87], [1.95, 3.89, 18.13], [0.0, 5.84, 19.46], [1.95, 3.89, 21.63], [-0.0, 5.85, 22.97], [-0.0, 3.89, 24.22], [1.94, 5.84, 24.21], [1.94, 3.9, 25.47], [-0.15, 5.7, 26.78], [-0.89, 5.28, 53.6], [0.55, 2.83, 53.59], [2.27, 2.96, 52.5], [-1.02, 3.56, 52.5], [0.44, 4.53, 51.18], [1.32, 1.5, 51.18], [0.83, 4.96, 49.39], [0.87, 1.11, 49.38], [2.81, 4.87, 49.46], [-2.93, 3.02, 49.44], [-1.07, 5.03, 48.92], [0.8, 3.01, 48.92], [-1.13, 3.07, 47.3], [2.77, 3.07, 47.3], [0.72, 0.9, 47.3], [1.06, 5.09, 47.3], [0.74, 3.01, 45.57], [-1.07, 5.08, 45.59], [-2.84, 3.01, 45.21], [2.82, 4.76, 45.18], [0.86, 1.1, 45.19], [0.85, 4.98, 45.19], [1.16, 1.27, 43.34], [0.65, 4.7, 43.34], [-1.17, 3.39, 42.35], [2.5, 3.16, 42.33], [-3.11, 3.21, 41.12], [2.66, 5.08, 41.12], [0.71, 3.13, 41.06], [-1.17, 5.15, 41.06], [0.56, 1.21, 39.85], [0.78, 5.33, 39.83], [-1.3, 2.75, 38.84], [3.1, 3.22, 38.83], [-1.1, 3.03, 36.98], [2.81, 3.05, 36.99], [0.87, 2.82, 36.99], [-0.89, 4.96, 36.97], [-3.01, 3.13, 36.59], [2.69, 4.95, 36.6], [0.82, 5.01, 34.87], [0.82, 1.13, 34.87], [2.67, 2.85, 34.87], [-0.89, 3.15, 34.87], [2.76, 4.96, 33.27], [-3.02, 3.07, 33.28], [2.82, 3.07, 32.79], [-1.12, 3.01, 32.79], [-1.0, 4.97, 32.71], [0.86, 2.94, 32.7], [3.34, 3.48, 31.02], [-1.54, 2.5, 31.02], [0.8, 5.6, 29.66], [0.23, 1.14, 29.66], [2.35, 4.6, 28.69], [-2.65, 3.49, 28.69]], "largest_force_eV_per_A": 0.059}, "notes_on_the_results": {"warnings": ["SrBi₂Ta₂O₉'s bare levels, and so the dipole, are those of its partly filled plane, and may be far from a real surface's. So may the line-up, where the crystals hardly bond.", "The comparison with measurements had no search of the whole zone, and took every spin–orbit shift from r²SCAN, so it doesn't test how the edges of BiOCl and SrBi₂Ta₂O₉ are found here."]}, "run_times": ["structure search with the learned potential PET-MAD and D3 (92 atoms): 348 s on 16 vCPUs (AMD EPYC).", "r²SCAN+rVV10 potentials and edges of a bulk crystal in our DFT code, 2 runs (6 to 28 atoms): 4 to 16 s each on 16 vCPUs (AMD EPYC).", "HSE06 band edges of a bulk crystal in our DFT code (6 atoms): 6 s on 16 vCPUs (AMD EPYC).", "HSE06 band edges of a bulk crystal in our DFT code (28 atoms): 33 s on 60 vCPUs (AMD EPYC).", "r²SCAN+rVV10 relaxation of a slab in our DFT code, 3 runs (36 to 92 atoms): 48 to 366 s each on 16 vCPUs (Intel Xeon).", "r²SCAN+rVV10 single point of a slab in our DFT code, 3 runs (36 to 92 atoms): 20 to 95 s each on 16 vCPUs (Intel Xeon).", "HSE06 band edges of BiOCl, at listed points and over the zone, in our DFT code (6 atoms): 12 s on 16 vCPUs (AMD EPYC).", "HSE06 band edges of BiOCl over the zone, without and with spin–orbit coupling, each started from r²SCAN, in our DFT code (6 atoms): 32 s on 16 vCPUs (Intel Xeon).", "HSE06 band edges of SrBi₂Ta₂O₉, at listed points and over the zone, in our DFT code (28 atoms): 77 s on 16 vCPUs (AMD EPYC).", "HSE06 band edges of SrBi₂Ta₂O₉ over the zone, without and with spin–orbit coupling, each started from r²SCAN, in our DFT code (28 atoms): 733 s on 16 vCPUs (Intel Xeon)."]}